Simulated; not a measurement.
{"material": "F-43m SiC(111)B on P6₃/mmc Zr₂N₂S(0001)", "family": "junctions of semiconductors and insulators", "design": {"substrate": "Zr2N2S", "film": "SiC", "fit": 1}, "method": "One abrupt interface between two stoichiometric slabs in vacuum, at 0 K, with the film strained to the substrate. Indices are on the axes of each space group's standard setting. Each crystal was relaxed beforehand in r²SCAN+rVV10 in VASP. The learned potential PET-MAD ranked its faces and endings, and with D3 chose the arrangement, and but for magnetic metals and some other magnets set the film's thinning and inner displacements and each slab's far face, which DFT holds as they are. r²SCAN+rVV10 in our DFT code (PAW, 480 eV, dipole correction) relaxed up to 6 Å on each side of the interface, and the same atoms of each slab alone, for up to three pairs of endings. The values are those of the pair whose joined cell has the lowest energy in that DFT, once their unlike far faces are allowed for. The joined cells have the same atoms, and what one far face costs more than another is taken from single points of the same method, on slabs as wide as one repeat of the ending, which have those far faces, as the potential relaxed them, under the same top. Band edges are those of the unstrained bulk crystals in HSE06, plus any spin–orbit shift, lined up by the atoms' potentials in each slab's middle, and followed to the interface along any field there. The spin–orbit shifts of Zr₂N₂S are from r²SCAN in VASP.", "check_against_measurements": {"summary": "The valence offsets were compared with published measurements on 103 pairs, whatever face was measured, and the conduction offsets on 40, many of them derived from measured gaps. They were 0.91 and 0.93 eV off (root mean square). Half of the valence offsets were within 0.38 eV, but 19 missed by over 1 eV, and the worst by 3.9 eV. Sorted afterwards, those with a face that is said to be made neutral by a partly filled plane, or with a warning of a field, did no better than predicting no change, and those with a gap of over 6 eV were about 1.2 eV off. The work and the dipole are unchecked. About a fifth of the library was added after this comparison: most of its magnets, ordered alloys and semimetals, every crystal of over 24 atoms, and those with Pr, Nd or a noble gas.", "properties": {"valence offset": {"bar": "missed, with a mean error in a change of 0.92 eV, against a bar of 0.35 and 1.76 for predicting no change", "least_change_taken_as_resolved": "0.95 eV"}, "conduction offset": {"bar": "missed, with a mean error in a change of 0.70 eV, against a bar of 0.35 and 1.42 for predicting no change", "least_change_taken_as_resolved": "0.95 eV"}}}, "known_limit": "Our DFT code often warns that a k-mesh, which is shifted off Γ, lacks the crystal's symmetry. For 107 bulk crystals with that warning, the HSE06 gaps were within 0.1 eV of VASP's. Its effect on the slabs is untested.", "warnings": ["Nothing tests how far the two crystals would react in time, or whether this interface could be grown. Other faces, endings or oxygen contents can give very different values."], "caution": "Some of these results are doubtful; see the notes after them.", "substrate": {"formula": "Zr2N2S", "space_group": "P6_3/mmc", "lattice_lengths_A": [3.612, 3.612, 12.842], "face": "(0001)", "cells_in_the_ending": 1, "outer_planes_before_relaxing": "N, Zr at 0.4 Å, S at 2.3 Å", "on_the_relaxed_bare_face": "each element's outermost atom lies at a depth of 0.0 Å for N, 0.5 Å for Zr and 2.4 Å for S", "hse06_gap_eV": 1.43, "r2scan_rvv10_gap_without_spin_orbit_coupling_eV": 0.88, "spin_orbit_coupling_included": true, "bare_ionisation_energy_eV": 5.73, "bare_electron_affinity_eV": 4.3}, "film": {"formula": "SiC", "space_group": "F-43m", "lattice_lengths_A": [4.35, 4.35, 4.35], "face": "(111)B", "cells_in_the_ending": 4, "outer_planes_before_relaxing": "Si, C₄ at 1.9 Å, Si₄ at 2.5 Å", "on_the_relaxed_bare_face": "each element's outermost atom lies at a depth of 0.0 Å for Si and 0.9 Å for C", "note": "The lattice lengths are the unstrained crystal's, and the bare levels the strained film's.", "hse06_gap_eV": 2.22, "r2scan_rvv10_gap_without_spin_orbit_coupling_eV": 1.68, "spin_orbit_coupling_included": false, "bare_ionisation_energy_eV": 6.08, "bare_electron_affinity_eV": 3.86}, "fit": "4 cells of SiC(111)B on 3 of Zr₂N₂S(0001), with [1-10] along [1-100], in 33.9 Å² and 132 atoms; the film is strained by +1.7% and +1.7% in the plane and −0.3% along its normal", "values": {"valence_offset_eV": 0.35, "conduction_offset_eV": 1.14, "work_of_separation_J_per_m2": 1.45, "shortest_distance_across_A": 1.74, "interface_dipole_eV": 0.7, "alignment": "staggered (type II), with the lower conduction edge in Zr₂N₂S and the higher valence edge in SiC"}, "standard_errors": {"valence_offset_eV": 0.1, "conduction_offset_eV": 0.1, "interface_dipole_eV": 0.1}, "definitions": {"valence_offset_eV": "The film's valence edge less the substrate's.", "conduction_offset_eV": "The film's conduction edge less the substrate's.", "work_of_separation_J_per_m2": "The energy to part the interface into two relaxed slabs, with the film still strained.", "shortest_distance_across_A": "The shortest distance between an atom of the substrate and one of the film.", "interface_dipole_eV": "How far joining raises the film's levels against the substrate's, from where a common vacuum level puts them.", "standard_errors": "Rough allowances for tied endings, a field in a slab, charge in r²SCAN's bands or a semimetal's gap on the k-mesh. They aren't statistical, and leave out the method's own error."}, "search": ["the learned potential PET-MAD, with D3's dispersion, relaxed 32 placings of 2 pairs of endings, and has a work of separation of 1.65 J/m² for this one", "Zr₂N₂S ends, before relaxing and in one cell of its face, in N, Zr at 0.4 Å, S at 2.3 Å", "SiC(111)B is made neutral by a partly filled outer plane, and ends, before relaxing and in 4 cells of its face, in Si, C₄ at 1.9 Å, Si₄ at 2.5 Å"], "other_endings": ["in the same DFT with SiC ending in C₃, Si₄ at 0.6 Å, C₄ at 2.5 Å, which ranks 0.38 J/m² behind: valence offset −0.30 eV, conduction offset +0.50 eV, dipole +1.70 eV and work of separation 1.83 J/m², with a bare ionisation energy of 7.73 eV for SiC and C–N nearest across (its joined cell's furthest atom, of N, moved 0.39 Å; less sure, for a field in a slab, next to no gap in the joined cell and states deep in a bare slab's gap)"], "bonding": "shortest distance across 1.74 Å (Si–N, the film's atom first); contacts within 1.17 times their covalent radii and 0.7 Å of both atoms' shortest: Si–N 3.0 per nm² at 1.74 Å", "structure": {"cell_A": [[0.0, 6.256, 0.0], [-5.418, -3.128, 0.0], [0.0, 0.0, 60.48]], "symbols": "N Zr S Zr N N Zr S Zr N N Zr S Zr N N Zr S Zr N N Zr S Zr N N Zr S Zr N N Zr S Zr N N Zr S Zr N N Zr S Zr N N Zr S Zr N N Zr S Zr N N Zr S Zr N Si Si Si C C C C Si Si Si Si C C C C Si Si Si Si C C C C Si Si Si Si C C C C Si Si Si Si C C C C Si Si Si Si C C C C Si Si Si Si C C C C Si Si Si Si C C C C Si Si Si Si C C C C Si", "substrate_atoms": 60, "positions_from_the_learned_potential_A": [[-1.8, 1.05, 6.66], [-3.61, 2.09, 7.2], [-3.61, 0.0, 9.07], [-3.61, 2.09, 10.97], [-1.81, 1.04, 11.41], [-3.61, 2.09, 13.15], [-1.81, 1.04, 13.59], [-3.61, -0.0, 15.49], [-1.81, 1.04, 17.38], [-3.61, 2.09, 17.83], [-1.81, 1.04, 19.57], [-3.61, 2.09, 20.01], [-3.61, -0.0, 21.91], [-3.61, 2.09, 23.8], [-1.81, 1.04, 24.25], [-3.61, 2.09, 26.0], [-1.8, 1.05, 26.4], [-3.59, -0.01, 28.36], [-1.79, 1.14, 30.17], [-3.61, 2.08, 30.69], [-3.61, -2.08, 6.66], [-5.42, -1.04, 7.2], [-5.42, -3.13, 9.07], [-0.0, 2.09, 10.97], [-3.61, -2.09, 11.41], [0.0, 2.09, 13.15], [-3.61, -2.09, 13.59], [0.0, 0.0, 15.49], [-3.61, -2.09, 17.38], [0.0, 2.09, 17.83], [-3.61, -2.09, 19.57], [0.0, 2.09, 20.01], [0.0, 0.0, 21.91], [0.0, 2.09, 23.8], [-3.61, -2.09, 24.25], [-5.42, -1.04, 26.0], [-3.61, -2.08, 26.4], [-0.02, 6.24, 28.36], [-3.69, -2.13, 30.17], [-5.41, -1.05, 30.66], [-5.42, 1.05, 6.66], [-1.8, -1.04, 7.2], [-1.81, 3.13, 9.07], [-1.81, -1.04, 10.97], [0.0, 4.17, 11.41], [-1.81, 5.21, 13.15], [0.0, 4.17, 13.59], [-1.81, 3.13, 15.49], [0.0, 4.17, 17.38], [-1.81, 5.21, 17.83], [0.0, 4.17, 19.57], [-1.81, 5.21, 20.01], [-1.81, 3.13, 21.91], [-1.81, 5.21, 23.8], [0.0, 4.17, 24.25], [-1.8, 5.21, 26.0], [-5.42, 1.05, 26.4], [-1.81, 3.14, 28.36], [-5.33, 0.99, 30.16], [-1.8, 5.21, 30.79], [-0.88, 3.6, 53.82], [-0.88, 0.56, 53.82], [-3.66, -1.05, 53.82], [-4.54, -2.56, 53.55], [-4.54, 0.46, 53.55], [-1.75, 2.08, 53.54], [-1.81, 5.21, 53.59], [-4.51, 0.52, 51.67], [-4.51, 3.64, 51.67], [-1.8, 5.21, 51.58], [-1.81, 2.08, 51.66], [-2.71, 3.64, 51.04], [-2.71, 0.52, 51.04], [-5.42, -1.05, 51.02], [-5.41, 2.08, 51.04], [-2.71, 0.52, 49.14], [-2.71, 3.65, 49.14], [-5.41, 2.08, 49.14], [-5.41, -1.04, 49.14], [-0.9, 3.65, 48.52], [-0.9, 0.52, 48.52], [-3.61, -1.04, 48.52], [-3.61, 2.08, 48.52], [-0.9, 0.52, 46.64], [-0.9, 3.65, 46.64], [-3.61, 2.08, 46.64], [-3.61, -1.04, 46.64], [-4.51, 0.52, 46.02], [-4.51, 3.65, 46.02], [-1.8, 5.21, 46.02], [-1.8, 2.08, 46.02], [-4.51, 3.65, 44.13], [-4.51, 0.52, 44.13], [-1.8, 2.08, 44.13], [-1.8, 5.21, 44.13], [-2.71, 0.52, 43.51], [-2.71, 3.65, 43.51], [-5.41, 2.08, 43.51], [-5.41, -1.04, 43.51], [-2.71, 3.65, 41.63], [-2.71, 0.52, 41.63], [-5.41, -1.04, 41.63], [-5.41, 2.08, 41.63], [-0.9, 0.52, 41.01], [-0.9, 3.65, 41.01], [-3.61, 2.08, 41.01], [-3.61, -1.04, 41.01], [-0.9, 3.65, 39.12], [-0.9, 0.52, 39.12], [-3.61, -1.04, 39.12], [-3.61, 2.08, 39.12], [-4.51, 3.65, 38.5], [-4.51, 0.52, 38.5], [-1.8, 2.08, 38.5], [-1.8, 5.21, 38.5], [-4.52, 0.51, 36.6], [-4.52, -2.6, 36.6], [-1.8, 5.21, 36.64], [-1.79, 2.08, 36.6], [-2.7, 3.65, 36.05], [-2.7, 0.51, 36.05], [-5.41, -1.04, 35.87], [-0.01, 5.22, 36.05], [-2.75, 0.57, 34.18], [-2.73, 3.58, 34.18], [-5.35, 2.09, 34.18], [-5.41, -1.04, 33.82], [-0.94, 3.77, 33.45], [-0.98, 0.42, 33.45], [-3.48, -1.07, 33.45], [-3.61, 2.08, 33.7], [-1.8, 5.21, 32.5]], "relaxed_positions_A": [[-1.8, 1.05, 6.66], [-3.61, 2.09, 7.2], [-3.61, 0.0, 9.07], [-3.61, 2.09, 10.97], [-1.81, 1.04, 11.41], [-3.61, 2.09, 13.15], [-1.81, 1.04, 13.59], [-3.61, 0.0, 15.49], [-1.81, 1.04, 17.38], [-3.61, 2.09, 17.83], [-1.81, 1.04, 19.57], [-3.61, 2.09, 20.01], [-3.61, 0.0, 21.91], [-3.61, 2.09, 23.8], [-1.81, 1.04, 24.25], [-3.61, 2.08, 26.0], [-1.81, 1.04, 26.41], [-3.6, -0.01, 28.35], [-1.8, 1.13, 30.19], [-3.61, 2.08, 30.64], [-3.61, -2.08, 6.66], [-5.42, -1.04, 7.2], [-5.42, -3.13, 9.07], [-0.0, 2.09, 10.97], [-3.61, -2.09, 11.41], [0.0, 2.09, 13.15], [-3.61, -2.09, 13.59], [0.0, 0.0, 15.49], [-3.61, -2.09, 17.38], [0.0, 2.09, 17.83], [-3.61, -2.09, 19.57], [0.0, 2.09, 20.01], [0.0, 0.0, 21.91], [0.0, 2.09, 23.8], [-3.61, -2.09, 24.25], [-5.42, -1.04, 26.0], [-3.61, -2.09, 26.41], [-0.02, 6.25, 28.35], [-3.69, -2.12, 30.19], [-5.42, -1.04, 30.65], [-5.42, 1.05, 6.66], [-1.8, -1.04, 7.2], [-1.81, 3.13, 9.07], [-1.81, -1.04, 10.97], [0.0, 4.17, 11.41], [-1.81, 5.21, 13.15], [0.0, 4.17, 13.59], [-1.81, 3.13, 15.49], [0.0, 4.17, 17.38], [-1.81, 5.21, 17.83], [0.0, 4.17, 19.57], [-1.81, 5.21, 20.01], [-1.81, 3.13, 21.91], [-1.81, 5.21, 23.8], [0.0, 4.17, 24.25], [-1.81, 5.21, 26.0], [-5.42, 1.04, 26.41], [-1.8, 3.14, 28.35], [-5.35, 0.99, 30.19], [-1.8, 5.21, 30.77], [-0.88, 3.6, 53.82], [-0.88, 0.56, 53.82], [-3.66, -1.05, 53.82], [-4.55, -2.56, 53.55], [-4.54, 0.46, 53.55], [-1.75, 2.08, 53.55], [-1.81, 5.21, 53.59], [-4.51, 0.52, 51.67], [-4.51, 3.64, 51.67], [-1.8, 5.21, 51.58], [-1.81, 2.08, 51.67], [-2.71, 3.64, 51.05], [-2.71, 0.52, 51.04], [-5.42, -1.05, 51.02], [-5.41, 2.08, 51.04], [-2.71, 0.52, 49.14], [-2.71, 3.65, 49.14], [-5.41, 2.08, 49.14], [-5.41, -1.04, 49.14], [-0.9, 3.65, 48.53], [-0.9, 0.52, 48.53], [-3.61, -1.04, 48.53], [-3.61, 2.08, 48.53], [-0.9, 0.52, 46.64], [-0.9, 3.65, 46.64], [-3.61, 2.08, 46.64], [-3.61, -1.04, 46.64], [-4.51, 0.52, 46.02], [-4.51, 3.65, 46.02], [-1.8, 5.21, 46.02], [-1.8, 2.08, 46.02], [-4.51, 3.65, 44.13], [-4.51, 0.52, 44.13], [-1.8, 2.08, 44.13], [-1.8, 5.21, 44.13], [-2.71, 0.52, 43.52], [-2.71, 3.65, 43.52], [-5.41, 2.08, 43.52], [-5.41, -1.04, 43.52], [-2.71, 3.65, 41.63], [-2.71, 0.52, 41.63], [-5.41, -1.04, 41.63], [-5.41, 2.08, 41.63], [-0.9, 0.52, 41.01], [-0.9, 3.65, 41.01], [-3.61, 2.08, 41.01], [-3.61, -1.04, 41.01], [-0.9, 3.65, 39.12], [-0.9, 0.52, 39.12], [-3.61, -1.04, 39.12], [-3.61, 2.08, 39.12], [-4.51, 3.65, 38.51], [-4.51, 0.52, 38.51], [-1.8, 2.08, 38.51], [-1.8, 5.21, 38.51], [-4.52, 0.51, 36.6], [-4.51, -2.6, 36.6], [-1.8, 5.21, 36.64], [-1.79, 2.08, 36.6], [-2.7, 3.65, 36.04], [-2.71, 0.51, 36.04], [-5.42, -1.04, 35.87], [-0.01, 5.22, 36.04], [-2.75, 0.58, 34.18], [-2.74, 3.58, 34.18], [-5.34, 2.09, 34.18], [-5.42, -1.04, 33.84], [-0.94, 3.77, 33.43], [-0.98, 0.43, 33.43], [-3.49, -1.07, 33.43], [-3.61, 2.08, 33.66], [-1.8, 5.21, 32.51]], "largest_force_eV_per_A": 0.02}, "notes_on_the_results": {"warnings": ["The slab of SiC carries a field, by which its levels are put 0.65 eV higher at the interface than in its middle. The values are less sure for that.", "Alone, the slab of SiC has states deep in its gap, as a face that isn't fully reconstructed does. Its bare levels, the dipole and the work may therefore be far from a real surface's, and so may the line-up where the crystals hardly bond.", "The joined cell has next to no gap in r²SCAN, so the offsets depend on how the states there are filled.", "The joined cell has rearranged, moving an atom of Si in SiC by 2.0 Å, and another search could end elsewhere.", "Alone, the slab of SiC has rearranged, moving an atom of Si by 2.1 Å, much as in the joined cell. Its bare levels are that slab's, and the work is measured against it.", "The comparison with measurements ranked the pairs of endings by their works of separation less the learned potential's costs of cutting their faces, and wasn't repeated with this ranking."]}, "run_times": ["structure search with the learned potential PET-MAD and D3 (132 atoms): 457 s on 16 vCPUs (AMD EPYC).", "r²SCAN+rVV10 potentials and edges of a bulk crystal in our DFT code, 2 runs (2 to 10 atoms): 6 to 8 s each on 16 vCPUs (AMD EPYC, Intel Xeon).", "HSE06 band edges of a bulk crystal in our DFT code, 2 runs (2 to 10 atoms): 8 to 9 s each on 16 vCPUs (AMD EPYC, Intel Xeon).", "r²SCAN+rVV10 relaxation of a slab in our DFT code, 5 runs (60 to 132 atoms): 78 to 475 s each on 16 vCPUs (AMD EPYC, Intel Xeon).", "r²SCAN+rVV10 single point of a slab in our DFT code, 5 runs (60 to 132 atoms): 19 to 322 s each on 16 vCPUs (AMD EPYC, Intel Xeon).", "r²SCAN+rVV10 single points of two or three slabs that differ in their far faces, for the ranking, in our DFT code (72 to 80 atoms): 83 s on 16 vCPUs (Intel Xeon).", "HSE06 band edges of Zr₂N₂S, at listed points and over the zone, in our DFT code (10 atoms): 14 s on 16 vCPUs (AMD EPYC).", "HSE06 band edges of SiC, at listed points and over the zone, in our DFT code (2 atoms): 7 s on 16 vCPUs (Intel Xeon)."]}